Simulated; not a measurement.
{"series": "Adsorption of SiH2Cl2 on hydroxylated Al₂O₃", "what_changes": "its form and face", "about": "These values are gathered from the members' own records, and the series may have further members that aren't given here. A pair of members is compared in the methods that have both. The methods disagree on it if two put it in opposite orders, each by more than any stated margin, and it's otherwise too close to tell if one is within that margin. Signs are counted likewise. A percentage is null where the mean size is within the margin. Agreement between methods doesn't show that they're right.", "quantities": [{"quantity": "adsorption energy, in eV", "methods_and_checks": ["Plane-wave PAW DFT, with one adsorbate in a periodic slab's cell. A learned potential proposed the poses, r²SCAN+rVV10 relaxed the best, and the other functionals took its lowest structure, which they relaxed again on metals and left as it was elsewhere, so another form may be lower in them. Each value is for the lowest structure found in which the adsorbate stays whole, counted from the clean slab and the free adsorbate, and is negative for binding. A member that reacted in every start, or in effect in its lowest structure, is missing. Reactions weren't searched for and no barrier was calculated, so a member with no remark on a lower product may be only metastable too. Members can also differ in their cell, as each one's coverage shows, and unlike surfaces in their slab's thickness and in how fully they're ended."], "members": [{"member": "hydroxylated α-Al₂O₃(0001), with 15.3 bridging OH per nm²", "note": "0.7 per nm²; Si bonded to the surface's O at 1.74 Å, hydrogen-bonded, with 1 Al–O bond of the slab opened; its class is unchecked against measurements", "r²SCAN+rVV10": -0.57, "rev-vdW-DF2": -0.52, "RPBE-D3": -0.51, "HSE06-D3": -0.73, "ωB97M-V": -0.55}, {"member": "hydroxylated α-Al₂O₃(1-102), with 4.1 terminal OH and 4.1 bridging OH per nm²", "note": "0.8 per nm²; Si bonded to the surface's O at 1.69 Å, hydrogen-bonded; counted from a metastable form of the clean slab; the search also met a lower product of a reaction, at -1.84 eV in r²SCAN+rVV10; its class is unchecked against measurements", "r²SCAN+rVV10": -1.63, "rev-vdW-DF2": -1.33, "RPBE-D3": -1.21, "HSE06-D3": -1.77, "ωB97M-V": -1.72}, {"member": "amorphous Al₂O₃ with 7.2 OH per nm²", "note": "0.9 per nm²; Si bonded to the surface's O at 1.87 Å, hydrogen-bonded, with 1 O–H bond of the slab opened; counted from a metastable form of the clean slab; its class is unchecked against measurements", "r²SCAN+rVV10": -1.12, "rev-vdW-DF2": -0.94, "RPBE-D3": -0.93, "HSE06-D3": -1.24, "ωB97M-V": -1.15}], "agreement": {"margin": 0.05, "all methods": {"on_each_member's_sign": {"agree": 3, "disagree": 0}, "on_each_pair's_order": {"agree": 3, "disagree": 0}}, "rev-vdW-DF2 against r²SCAN+rVV10": {"on_each_member's_sign": {"agree": 3, "disagree": 0}, "on_each_pair's_order": {"agree": 3, "disagree": 0}, "mean_difference": 0.177, "mean_absolute_difference_as_percent_of_the_mean_size": 16.0, "mean_absolute_difference_in_changes_between_members_as_percent_of_their_mean_size": 23.6}, "RPBE-D3 against r²SCAN+rVV10": {"on_each_member's_sign": {"agree": 3, "disagree": 0}, "on_each_pair's_order": {"agree": 3, "disagree": 0}, "mean_difference": 0.223, "mean_absolute_difference_as_percent_of_the_mean_size": 20.2, "mean_absolute_difference_in_changes_between_members_as_percent_of_their_mean_size": 34.0}, "HSE06-D3 against r²SCAN+rVV10": {"on_each_member's_sign": {"agree": 3, "disagree": 0}, "on_each_pair's_order": {"agree": 3, "disagree": 0}, "mean_difference": -0.14, "mean_absolute_difference_as_percent_of_the_mean_size": 12.7, "mean_absolute_difference_in_changes_between_members_as_percent_of_their_mean_size": 3.8}, "ωB97M-V against r²SCAN+rVV10": {"on_each_member's_sign": {"agree": 3, "disagree": 0}, "on_each_pair's_order": {"agree": 3, "disagree": 0}, "mean_difference": -0.0333, "mean_absolute_difference_as_percent_of_the_mean_size": 4.2, "mean_absolute_difference_in_changes_between_members_as_percent_of_their_mean_size": 10.4}}}]}